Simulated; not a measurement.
{"material": "Pm-3m AuZn(110) on Cmc2₁ Zn₂PN₃(100)", "family": "metals on semiconductors and insulators", "design": {"substrate": "Zn2PN3", "film": "AuZn", "fit": 1}, "method": "One abrupt interface between two stoichiometric slabs in vacuum, at 0 K, with the film strained to the substrate. Indices are on the axes of each space group's standard setting. Each crystal was relaxed beforehand in r²SCAN+rVV10 in VASP. The learned potential PET-MAD ranked its faces and endings, and with D3 chose the arrangement, and but for magnetic metals and some other magnets set the film's thinning and inner displacements and each slab's far face, which DFT holds as they are. r²SCAN+rVV10 in our DFT code (PAW, 480 eV, dipole correction) relaxed up to 6 Å on each side of the interface, and the same atoms of each slab alone, for up to three pairs of endings. The values are those of the pair with the highest work of separation less the cost of its two cuts, which is the potential's less what the bare slabs gain in DFT. Band edges are those of the unstrained bulk crystals in HSE06, plus any spin–orbit shift from r²SCAN in VASP, lined up by the atoms' potentials in each slab's middle, and followed to the interface along any field there.", "check_against_measurements": {"summary": "The barriers were compared with published measurements on 249 pairs, whatever face was measured and with a pair's two barriers related by its measured gap, and were 0.45 eV off for electrons and 0.53 for holes (root mean square), with the largest misses on wide gaps. Their differences between two substrates under one metal beat predicting none, though for electrons only narrowly without the gaps of over 5 eV, but those between two metals on one substrate didn't: they were 0.44 eV off against 0.38, though 70% of those measured at 0.2 eV or more had the right sign. The works were compared with those of 62 pairs, mostly from liquid drops on ceramics or glass and then raised by 28% (the median by which the solid metals' calculated surface energies exceed their liquids' measured surface tensions), and were 0.76 J/m² too high on average, most of all on nitrides, SiC and diamond, and their differences were worse than predicting none (1.04 against 0.54 J/m²). The dipole is unchecked. Where two metals' barriers were calculated to differ by 0.65 eV or more, the measured difference was typically a third of that, so a ranking of metals is the calculation's, and may not hold in real contacts. The 25 electron barriers that were calculated at 0.6 eV or less, with 1.5 eV or more for holes, were 0.5 eV too low on average. About a fifth of the library was added after this comparison: most of its magnets, ordered alloys and semimetals, every crystal of over 24 atoms, and those with Pr, Nd or a noble gas. Eleven electron barriers with those metals, seven of them Cr's, were then 0.77 eV off, or 0.43 without Cr on BN, which was 2.2 eV too low. Three more were stopped unfinished.", "properties": {"electron barrier": {"bar": "missed, with an error in a change of substrate of 0.63 eV, against a bar of 0.40 and 1.31 for predicting no change", "least_change_taken_as_resolved": "0.65 eV"}, "hole barrier": {"bar": "missed, with an error in a change of substrate of 0.80 eV, against a bar of 0.40 and 1.71 for predicting no change", "least_change_taken_as_resolved": "0.8 eV"}}, "failed": {"a barrier's change between two metals on one substrate": "an error of 0.44 eV, against a bar of 0.40 and 0.38 for predicting no change", "work of separation": "an error in a change of 1.04 J/m², against a bar of 0.45 and 0.54 for predicting no change"}}, "warnings": ["Nothing tests how far the two crystals would react in time, or whether this interface could be grown. Other faces, endings or oxygen contents can give very different values."], "caution": "Some of these results are doubtful; see the notes after them.", "substrate": {"formula": "Zn2PN3", "space_group": "Cmc2_1", "lattice_lengths_A": [9.309, 5.438, 4.92], "face": "(100)", "cells_in_the_ending": 1, "outer_planes_before_relaxing": "Zn₂N₂, P₂N₂ at 1.5 Å, Zn₂N₂ at 3.0 Å", "on_the_relaxed_bare_face": "each element's outermost atom lies at a depth of 0.0 Å for N, 0.1 Å for Zn and 1.3 Å for P", "hse06_gap_eV": 4.21, "r2scan_rvv10_gap_without_spin_orbit_coupling_eV": 3.13, "spin_orbit_coupling_included": true, "bare_ionisation_energy_eV": 6.09, "bare_electron_affinity_eV": 1.87}, "film": {"formula": "AuZn", "space_group": "Pm-3m", "lattice_lengths_A": [3.14, 3.14, 3.14], "face": "(110)", "cells_in_the_ending": 1, "outer_planes_before_relaxing": "AuZn, AuZn at 2.2 Å", "on_the_relaxed_bare_face": "each element's outermost atom lies at a depth of 0.0 Å for Zn and 0.1 Å for Au", "note": "The lattice lengths are the unstrained crystal's, and the bare levels the strained film's.", "bare_work_function_eV": 4.92}, "fit": "6 cells of AuZn(110) on 3 of Zn₂PN₃(100), with [1-11] along [010], in 80.3 Å² and 216 atoms; the film is strained by +0.0% and −4.0% in the plane and +2.6% along its normal", "values": {"electron_barrier_eV": 2.26, "hole_barrier_eV": 1.95, "work_of_separation_J_per_m2": 1.82, "shortest_distance_across_A": 2.01, "interface_dipole_eV": 0.78}, "standard_errors": {}, "definitions": {"electron_barrier_eV": "The substrate's conduction edge less the Fermi level.", "hole_barrier_eV": "The Fermi level less the substrate's valence edge.", "work_of_separation_J_per_m2": "The energy to part the interface into two relaxed slabs, with the film still strained.", "shortest_distance_across_A": "The shortest distance between an atom of the substrate and one of the film.", "interface_dipole_eV": "How far joining raises the film's levels against the substrate's, from where a common vacuum level puts them."}, "search": ["the learned potential PET-MAD, with D3's dispersion, relaxed 32 placings, and has a work of separation of 1.80 J/m² for this one", "Zn₂PN₃ ends, before relaxing and in one cell of its face, in Zn₂N₂, P₂N₂ at 1.5 Å, Zn₂N₂ at 3.0 Å", "AuZn ends, before relaxing and in one cell of its face, in AuZn, AuZn at 2.2 Å"], "other_endings": [], "bonding": "shortest distance across 2.01 Å (Zn–N, the film's atom first); contacts within 1.17 times their covalent radii and 0.7 Å of both atoms' shortest: Zn–N 7.5 per nm² at 2.01–2.04 Å, Au–Zn 7.5 per nm² at 2.53–2.57 Å", "structure": {"cell_A": [[0.0, 5.438, 0.0], [-14.76, 0.0, 0.0], [0.0, 0.0, 44.8]], "symbols": "Zn Zn N N P P N N N N Zn Zn Zn Zn N N P P N N N N Zn Zn Zn Zn N N P P N N N N Zn Zn Zn Zn N N P P N N N N Zn Zn Zn Zn N N P P N N N N Zn Zn Zn Zn N N P P N N N N Zn Zn Zn Zn N N P P N N N N Zn Zn Zn Zn N N P P N N N N Zn Zn Zn Zn N N P P N N N N Zn Zn Zn Zn N N P P N N N N Zn Zn Zn Zn N N P P N N N N Zn Zn Zn Zn N N P P N N N N Zn Zn Au Zn Au Zn Au Zn Au Zn Au Zn Au Zn Au Zn Au Zn Au Zn Au Zn Au Zn Au Zn Au Zn Au Zn Au Zn Au Zn Au Zn Au Zn Au Zn Au Zn Au Zn Au Zn Au Zn Au Zn Au Zn Au Zn Au Zn Au Zn Au Zn Au Zn Au Zn Au Zn Au Zn Au Zn Au Zn Au Zn", "substrate_atoms": 144, "positions_from_the_learned_potential_A": [[-7.29, 3.49, 7.07], [-4.83, 1.95, 7.07], [-5.39, 3.79, 6.98], [-7.85, 1.64, 6.98], [-7.45, 0.88, 8.33], [-4.99, 4.56, 8.33], [-5.73, 0.65, 8.35], [-8.19, 4.79, 8.35], [-7.84, 1.65, 9.71], [-5.38, 3.79, 9.71], [-4.91, 1.85, 9.93], [-7.37, 3.58, 9.93], [-7.38, 0.87, 11.48], [-4.92, 4.57, 11.48], [-5.39, 1.07, 11.69], [-7.85, 4.37, 11.69], [-7.44, 3.59, 13.03], [-4.98, 1.85, 13.03], [-5.74, 3.36, 13.03], [-8.2, 2.08, 13.03], [-7.85, 4.37, 14.37], [-5.39, 1.07, 14.37], [-4.92, 4.57, 14.56], [-7.38, 0.87, 14.56], [-7.38, 3.58, 16.15], [-4.92, 1.85, 16.15], [-5.39, 3.79, 16.34], [-7.85, 1.65, 16.34], [-7.44, 0.87, 17.68], [-4.98, 4.57, 17.68], [-5.74, 0.64, 17.68], [-8.2, 4.79, 17.68], [-7.86, 1.66, 19.03], [-5.4, 3.78, 19.03], [-4.93, 1.85, 19.21], [-7.39, 3.59, 19.21], [-7.39, 0.86, 20.79], [-4.94, 4.56, 20.8], [-5.39, 1.06, 20.98], [-7.86, 4.37, 20.98], [-7.45, 3.58, 22.33], [-4.99, 1.84, 22.33], [-5.74, 3.36, 22.35], [-8.2, 2.06, 22.33], [-7.87, 4.38, 23.66], [-5.42, 1.02, 23.65], [-4.96, 4.51, 23.92], [-7.43, 0.89, 23.87], [-2.37, 3.49, 7.07], [-14.67, 1.95, 7.07], [-0.47, 3.79, 6.98], [-2.93, 1.64, 6.98], [-2.53, 0.88, 8.33], [-0.07, 4.56, 8.33], [-0.81, 0.65, 8.35], [-3.27, 4.79, 8.35], [-2.92, 1.65, 9.71], [-0.46, 3.79, 9.71], [-14.75, 1.85, 9.93], [-2.45, 3.58, 9.93], [-2.46, 0.87, 11.48], [-0.0, 4.57, 11.48], [-0.47, 1.07, 11.69], [-2.93, 4.37, 11.69], [-2.52, 3.59, 13.03], [-0.06, 1.85, 13.03], [-0.82, 3.36, 13.03], [-3.28, 2.08, 13.03], [-2.93, 4.37, 14.37], [-0.47, 1.07, 14.37], [-0.0, 4.57, 14.56], [-2.46, 0.87, 14.56], [-2.46, 3.58, 16.15], [-0.0, 1.85, 16.15], [-0.47, 3.79, 16.34], [-2.93, 1.65, 16.34], [-2.52, 0.87, 17.68], [-0.06, 4.57, 17.68], [-0.82, 0.64, 17.68], [-3.28, 4.79, 17.68], [-2.94, 1.65, 19.03], [-0.48, 3.78, 19.02], [-0.01, 1.85, 19.21], [-2.47, 3.58, 19.21], [-2.47, 0.87, 20.8], [-0.01, 4.57, 20.79], [-0.48, 1.07, 20.99], [-2.95, 4.38, 20.98], [-2.53, 3.6, 22.33], [-0.07, 1.86, 22.33], [-0.82, 3.38, 22.34], [-3.28, 2.08, 22.35], [-2.95, 4.41, 23.66], [-0.49, 1.07, 23.67], [-0.02, 4.56, 23.88], [-2.48, 0.91, 23.92], [-12.21, 3.49, 7.07], [-9.75, 1.95, 7.07], [-10.31, 3.79, 6.98], [-12.77, 1.64, 6.98], [-12.37, 0.88, 8.33], [-9.91, 4.56, 8.33], [-10.65, 0.65, 8.35], [-13.11, 4.79, 8.35], [-12.76, 1.65, 9.71], [-10.3, 3.79, 9.71], [-9.83, 1.85, 9.93], [-12.29, 3.58, 9.93], [-12.3, 0.87, 11.48], [-9.84, 4.57, 11.48], [-10.31, 1.07, 11.69], [-12.77, 4.37, 11.69], [-12.36, 3.59, 13.03], [-9.9, 1.85, 13.03], [-10.66, 3.36, 13.03], [-13.12, 2.08, 13.03], [-12.77, 4.37, 14.37], [-10.31, 1.07, 14.37], [-9.84, 4.57, 14.56], [-12.3, 0.87, 14.56], [-12.3, 3.58, 16.15], [-9.84, 1.85, 16.15], [-10.31, 3.79, 16.34], [-12.77, 1.65, 16.34], [-12.36, 0.87, 17.68], [-9.9, 4.57, 17.68], [-10.66, 0.64, 17.68], [-13.12, 4.79, 17.68], [-12.78, 1.66, 19.02], [-10.31, 3.78, 19.02], [-9.85, 1.85, 19.21], [-12.31, 3.59, 19.21], [-12.31, 0.87, 20.79], [-9.85, 4.57, 20.79], [-10.32, 1.06, 20.98], [-12.78, 4.38, 20.98], [-12.37, 3.6, 22.32], [-9.91, 1.84, 22.32], [-10.66, 3.36, 22.33], [-13.12, 2.08, 22.33], [-12.78, 4.4, 23.66], [-10.32, 1.05, 23.66], [-9.88, 4.54, 23.89], [-12.33, 0.91, 23.89], [-3.93, 0.0, 37.71], [-6.39, 4.54, 37.82], [-5.16, 3.63, 35.41], [-5.16, 0.91, 35.46], [-3.93, 0.01, 33.18], [-6.39, 4.54, 33.18], [-5.13, 3.7, 30.85], [-5.2, 0.99, 30.85], [-3.93, 5.39, 28.71], [-6.59, 5.03, 28.4], [-5.14, 4.12, 26.45], [-5.1, 1.71, 25.51], [-6.39, 1.82, 37.71], [-8.85, 0.91, 37.82], [-7.62, 0.01, 35.41], [-7.62, 2.73, 35.46], [-6.39, 1.82, 33.18], [-8.85, 0.91, 33.18], [-7.6, 0.01, 30.93], [-7.6, 2.74, 30.99], [-6.41, 2.26, 28.68], [-8.9, 1.03, 28.67], [-7.63, 1.16, 26.39], [-7.57, 3.67, 25.54], [-11.31, 0.0, 37.71], [-13.77, 4.54, 37.82], [-12.54, 3.63, 35.41], [-12.54, 0.91, 35.46], [-11.31, 0.01, 33.18], [-13.77, 4.54, 33.18], [-12.52, 3.59, 30.89], [-12.5, 0.86, 30.97], [-11.3, 0.0, 28.7], [-13.71, 4.44, 28.63], [-12.53, 1.19, 26.4], [-12.54, 3.69, 25.56], [-8.85, 3.63, 37.71], [-11.31, 2.72, 37.82], [-10.08, 1.82, 35.41], [-10.08, 4.54, 35.46], [-8.85, 3.63, 33.18], [-11.31, 2.72, 33.18], [-10.1, 1.9, 30.89], [-10.1, 4.62, 30.97], [-8.85, 3.72, 28.83], [-11.3, 2.71, 28.37], [-10.13, 4.23, 26.4], [-10.01, 1.77, 25.53], [-13.77, 1.82, 37.71], [-1.47, 0.91, 37.82], [-0.24, 0.01, 35.41], [-0.24, 2.73, 35.46], [-13.77, 1.82, 33.18], [-1.47, 0.91, 33.18], [-0.23, 0.01, 30.94], [-0.26, 2.74, 30.99], [-13.77, 1.76, 28.85], [-1.28, 0.44, 28.47], [-0.28, 4.35, 26.39], [-0.17, 1.81, 25.55], [-1.47, 3.63, 37.71], [-3.93, 2.72, 37.82], [-2.7, 1.82, 35.41], [-2.7, 4.54, 35.46], [-1.47, 3.63, 33.18], [-3.93, 2.72, 33.18], [-2.71, 1.71, 30.82], [-2.64, 4.44, 30.87], [-1.46, 3.2, 28.66], [-3.93, 2.67, 28.41], [-2.69, 1.25, 26.46], [-2.63, 3.67, 25.51]], "relaxed_positions_A": [[-7.29, 3.49, 7.07], [-4.83, 1.95, 7.07], [-5.39, 3.79, 6.98], [-7.85, 1.64, 6.98], [-7.45, 0.88, 8.33], [-4.99, 4.56, 8.33], [-5.73, 0.65, 8.35], [-8.19, 4.79, 8.35], [-7.84, 1.65, 9.71], [-5.38, 3.79, 9.71], [-4.91, 1.85, 9.93], [-7.37, 3.58, 9.93], [-7.38, 0.87, 11.48], [-4.92, 4.57, 11.48], [-5.39, 1.07, 11.69], [-7.85, 4.37, 11.69], [-7.44, 3.59, 13.03], [-4.98, 1.85, 13.03], [-5.74, 3.36, 13.03], [-8.2, 2.08, 13.03], [-7.85, 4.37, 14.37], [-5.39, 1.07, 14.37], [-4.92, 4.57, 14.56], [-7.38, 0.87, 14.56], [-7.38, 3.58, 16.15], [-4.92, 1.85, 16.15], [-5.39, 3.79, 16.34], [-7.85, 1.65, 16.34], [-7.44, 0.87, 17.68], [-4.98, 4.57, 17.68], [-5.74, 0.64, 17.68], [-8.2, 4.79, 17.68], [-7.85, 1.65, 19.03], [-5.39, 3.78, 19.03], [-4.92, 1.85, 19.21], [-7.38, 3.58, 19.21], [-7.38, 0.86, 20.8], [-4.93, 4.57, 20.81], [-5.39, 1.07, 20.98], [-7.85, 4.36, 20.98], [-7.45, 3.58, 22.33], [-4.99, 1.84, 22.34], [-5.74, 3.36, 22.35], [-8.21, 2.06, 22.34], [-7.88, 4.36, 23.67], [-5.42, 1.03, 23.67], [-4.97, 4.52, 23.94], [-7.42, 0.87, 23.89], [-2.37, 3.49, 7.07], [-14.67, 1.95, 7.07], [-0.47, 3.79, 6.98], [-2.93, 1.64, 6.98], [-2.53, 0.88, 8.33], [-0.07, 4.56, 8.33], [-0.81, 0.65, 8.35], [-3.27, 4.79, 8.35], [-2.92, 1.65, 9.71], [-0.46, 3.79, 9.71], [-14.75, 1.85, 9.93], [-2.45, 3.58, 9.93], [-2.46, 0.87, 11.48], [-0.0, 4.57, 11.48], [-0.47, 1.07, 11.69], [-2.93, 4.37, 11.69], [-2.52, 3.59, 13.03], [-0.06, 1.85, 13.03], [-0.82, 3.36, 13.03], [-3.28, 2.08, 13.03], [-2.93, 4.37, 14.37], [-0.47, 1.07, 14.37], [-0.0, 4.57, 14.56], [-2.46, 0.87, 14.56], [-2.46, 3.58, 16.15], [-0.0, 1.85, 16.15], [-0.47, 3.79, 16.34], [-2.93, 1.65, 16.34], [-2.52, 0.87, 17.68], [-0.06, 4.57, 17.68], [-0.82, 0.64, 17.68], [-3.28, 4.79, 17.68], [-2.93, 1.65, 19.03], [-0.47, 3.79, 19.03], [-0.0, 1.86, 19.21], [-2.46, 3.58, 19.22], [-2.47, 0.87, 20.81], [-0.01, 4.58, 20.8], [-0.48, 1.08, 20.98], [-2.94, 4.37, 20.98], [-2.54, 3.6, 22.34], [-0.08, 1.86, 22.33], [-0.83, 3.39, 22.34], [-3.29, 2.07, 22.36], [-2.96, 4.4, 23.67], [-0.5, 1.08, 23.67], [-0.03, 4.58, 23.89], [-2.49, 0.9, 23.94], [-12.21, 3.49, 7.07], [-9.75, 1.95, 7.07], [-10.31, 3.79, 6.98], [-12.77, 1.64, 6.98], [-12.37, 0.88, 8.33], [-9.91, 4.56, 8.33], [-10.65, 0.65, 8.35], [-13.11, 4.79, 8.35], [-12.76, 1.65, 9.71], [-10.3, 3.79, 9.71], [-9.83, 1.85, 9.93], [-12.29, 3.58, 9.93], [-12.3, 0.87, 11.48], [-9.84, 4.57, 11.48], [-10.31, 1.07, 11.69], [-12.77, 4.37, 11.69], [-12.36, 3.59, 13.03], [-9.9, 1.85, 13.03], [-10.66, 3.36, 13.03], [-13.12, 2.08, 13.03], [-12.77, 4.37, 14.37], [-10.31, 1.07, 14.37], [-9.84, 4.57, 14.56], [-12.3, 0.87, 14.56], [-12.3, 3.58, 16.15], [-9.84, 1.85, 16.15], [-10.31, 3.79, 16.34], [-12.77, 1.65, 16.34], [-12.36, 0.87, 17.68], [-9.9, 4.57, 17.68], [-10.66, 0.64, 17.68], [-13.12, 4.79, 17.68], [-12.77, 1.66, 19.03], [-10.31, 3.78, 19.03], [-9.84, 1.85, 19.21], [-12.3, 3.58, 19.21], [-12.31, 0.87, 20.8], [-9.84, 4.57, 20.8], [-10.32, 1.06, 20.98], [-12.78, 4.37, 20.98], [-12.37, 3.59, 22.33], [-9.91, 1.85, 22.33], [-10.66, 3.37, 22.34], [-13.13, 2.07, 22.34], [-12.79, 4.39, 23.66], [-10.34, 1.06, 23.67], [-9.88, 4.55, 23.9], [-12.34, 0.9, 23.9], [-3.92, 0.0, 37.74], [-6.38, 4.53, 37.85], [-5.15, 3.63, 35.44], [-5.15, 0.91, 35.49], [-3.92, 0.0, 33.2], [-6.38, 4.54, 33.2], [-5.11, 3.71, 30.83], [-5.21, 0.99, 30.88], [-3.9, 5.38, 28.7], [-6.57, 5.04, 28.47], [-5.17, 4.13, 26.48], [-5.08, 1.7, 25.53], [-6.38, 1.81, 37.74], [-8.84, 0.91, 37.85], [-7.61, 0.0, 35.44], [-7.61, 2.72, 35.49], [-6.38, 1.82, 33.2], [-8.84, 0.91, 33.2], [-7.61, -0.03, 30.98], [-7.57, 2.7, 31.0], [-6.42, 2.29, 28.64], [-8.89, 1.06, 28.67], [-7.61, 1.09, 26.41], [-7.59, 3.65, 25.56], [-11.3, 0.0, 37.74], [-13.76, 4.53, 37.85], [-12.53, 3.63, 35.44], [-12.53, 0.91, 35.49], [-11.3, 0.0, 33.2], [-13.76, 4.54, 33.2], [-12.53, 3.6, 30.92], [-12.47, 0.86, 31.01], [-11.29, 0.03, 28.69], [-13.7, 4.43, 28.62], [-12.56, 1.17, 26.42], [-12.56, 3.66, 25.54], [-8.84, 3.63, 37.74], [-11.3, 2.72, 37.85], [-10.07, 1.82, 35.44], [-10.07, 4.54, 35.49], [-8.84, 3.63, 33.2], [-11.3, 2.72, 33.2], [-10.07, 1.88, 30.94], [-10.12, 4.61, 31.0], [-8.88, 3.75, 28.86], [-11.3, 2.72, 28.34], [-10.13, 4.25, 26.4], [-9.98, 1.77, 25.53], [-13.76, 1.81, 37.74], [-1.46, 0.91, 37.85], [-0.23, 0.0, 35.44], [-0.23, 2.72, 35.49], [-13.76, 1.82, 33.2], [-1.46, 0.91, 33.2], [-0.22, 0.04, 30.97], [-0.27, 2.75, 31.02], [-13.72, 1.76, 28.9], [-1.25, 0.45, 28.49], [-0.29, 4.38, 26.4], [-0.17, 1.83, 25.54], [-1.46, 3.63, 37.74], [-3.92, 2.72, 37.85], [-2.69, 1.82, 35.44], [-2.69, 4.54, 35.49], [-1.46, 3.63, 33.2], [-3.92, 2.72, 33.2], [-2.73, 1.71, 30.81], [-2.62, 4.44, 30.91], [-1.44, 3.19, 28.66], [-3.92, 2.68, 28.43], [-2.68, 1.26, 26.48], [-2.65, 3.68, 25.53]], "largest_force_eV_per_A": 0.018}, "notes_on_the_results": {"known_limit": "Against measurements of liquid metals on crystals with a gap, this method's works of separation did worse than predicting no change. They are those of ideal, clean faces, and can be many times the measured ones, above all on diamond, SiC and nitrides. ", "warnings": ["The joined cell has rearranged, moving an atom of Zn in AuZn by 2.8 Å, and another search could end elsewhere."]}, "run_times": ["structure search with the learned potential PET-MAD and D3 (216 atoms): 829 s on 16 vCPUs (AMD EPYC).", "r²SCAN+rVV10 potentials and edges of a bulk crystal in our DFT code (12 atoms): 5 s on 16 vCPUs (AMD EPYC).", "HSE06 band edges of a bulk crystal in our DFT code (12 atoms): 9 s on 16 vCPUs (AMD EPYC).", "r²SCAN+rVV10 relaxation of a slab in our DFT code, 3 runs (72 to 216 atoms): 63 to 1,043 s each on 16 vCPUs (AMD EPYC).", "r²SCAN+rVV10 single point of a slab in our DFT code, 3 runs (72 to 216 atoms): 72 to 444 s each on 16 vCPUs (AMD EPYC, Intel Xeon)."]}